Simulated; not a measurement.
{"material": "R-3m PdCoO₂(0001) on R-3m AgInO₂(01-12)", "family": "metals on semiconductors and insulators", "design": {"substrate": "AgInO2", "film": "PdCoO2", "fit": 1}, "method": "One abrupt interface between two stoichiometric slabs in vacuum, at 0 K, with the film strained to the substrate. Indices are on the axes of each space group's standard setting. Each crystal was relaxed beforehand in r²SCAN+rVV10 in VASP. The learned potential PET-MAD ranked its faces and endings, and with D3 chose the arrangement, and but for magnetic metals and some other magnets set the film's thinning and inner displacements and each slab's far face, which DFT holds as they are. r²SCAN+rVV10 in our DFT code (PAW, 480 eV, dipole correction) relaxed up to 6 Å on each side of the interface, and the same atoms of each slab alone, for up to three pairs of endings. The values are those of the pair with the highest work of separation less the cost of its two cuts, which is the potential's less what the bare slabs gain in DFT. Band edges are those of the unstrained bulk crystals in HSE06, plus any spin–orbit shift from r²SCAN in VASP, lined up by the atoms' potentials in each slab's middle, and followed to the interface along any field there.", "check_against_measurements": {"summary": "The barriers were compared with published measurements on 249 pairs, whatever face was measured and with a pair's two barriers related by its measured gap, and were 0.45 eV off for electrons and 0.53 for holes (root mean square), with the largest misses on wide gaps. Their differences between two substrates under one metal beat predicting none, though for electrons only narrowly without the gaps of over 5 eV, but those between two metals on one substrate didn't: they were 0.44 eV off against 0.38, though 70% of those measured at 0.2 eV or more had the right sign. The works were compared with those of 62 pairs, mostly from liquid drops on ceramics or glass and then raised by 28% (the median by which the solid metals' calculated surface energies exceed their liquids' measured surface tensions), and were 0.76 J/m² too high on average, most of all on nitrides, SiC and diamond, and their differences were worse than predicting none (1.04 against 0.54 J/m²). The dipole is unchecked. Where two metals' barriers were calculated to differ by 0.65 eV or more, the measured difference was typically a third of that, so a ranking of metals is the calculation's, and may not hold in real contacts. The 25 electron barriers that were calculated at 0.6 eV or less, with 1.5 eV or more for holes, were 0.5 eV too low on average. About a fifth of the library was added after this comparison: most of its magnets, ordered alloys and semimetals, every crystal of over 24 atoms, and those with Pr, Nd or a noble gas. Eleven electron barriers with those metals, seven of them Cr's, were then 0.77 eV off, or 0.43 without Cr on BN, which was 2.2 eV too low. Three more were stopped unfinished.", "properties": {"electron barrier": {"bar": "missed, with an error in a change of substrate of 0.63 eV, against a bar of 0.40 and 1.31 for predicting no change", "least_change_taken_as_resolved": "0.65 eV"}, "hole barrier": {"bar": "missed, with an error in a change of substrate of 0.80 eV, against a bar of 0.40 and 1.71 for predicting no change", "least_change_taken_as_resolved": "0.8 eV"}}, "failed": {"a barrier's change between two metals on one substrate": "an error of 0.44 eV, against a bar of 0.40 and 0.38 for predicting no change", "work of separation": "an error in a change of 1.04 J/m², against a bar of 0.45 and 0.54 for predicting no change"}}, "known_limit": "Against measurements of liquid metals on crystals with a gap, this method's works of separation did worse than predicting no change. They are those of ideal, clean faces, and can be many times the measured ones, above all on diamond, SiC and nitrides. Our DFT code often warns that a k-mesh, which is shifted off Γ, lacks the crystal's symmetry. For 107 bulk crystals with that warning, the HSE06 gaps were within 0.1 eV of VASP's. Its effect on the slabs is untested.", "warnings": ["Nothing tests how far the two crystals would react in time, or whether this interface could be grown. Other faces, endings or oxygen contents can give very different values."], "caution": "Some of these results are doubtful; see the notes after them.", "substrate": {"formula": "AgInO2", "space_group": "R-3m", "lattice_lengths_A": [3.275, 3.275, 18.912], "face": "(01-12)", "cells_in_the_ending": 1, "outer_planes_before_relaxing": "O, AgIn at 0.6 Å, O at 1.2 Å, O at 2.7 Å", "on_the_relaxed_bare_face": "each element's outermost atom lies at a depth of 0.0 Å for O, 0.6 Å for In and 0.7 Å for Ag", "hse06_gap_eV": 1.62, "r2scan_rvv10_gap_without_spin_orbit_coupling_eV": 0.7, "spin_orbit_coupling_included": true, "bare_ionisation_energy_eV": 6.28, "bare_electron_affinity_eV": 4.66}, "film": {"formula": "PdCoO2", "space_group": "R-3m", "lattice_lengths_A": [2.817, 2.817, 17.74], "face": "(0001)", "cells_in_the_ending": 1, "outer_planes_before_relaxing": "Pd, O at 2.0 Å, Co at 3.0 Å", "on_the_relaxed_bare_face": "each element's outermost atom lies at a depth of 0.0 Å for Pd, 2.1 Å for O and 3.1 Å for Co", "note": "The lattice lengths are the unstrained crystal's, and the bare levels the strained film's.", "bare_work_function_eV": 4.72}, "fit": "10 cells of PdCoO₂(0001) on 3 of AgInO₂(01-12), with [41-50] along [20-2-1], in 64.7 Å² and 188 atoms; the film is strained by −1.1% and −4.9% in the plane and +1.4% along its normal", "values": {"electron_barrier_eV": 0.09, "hole_barrier_eV": 1.52, "work_of_separation_J_per_m2": 2.42, "shortest_distance_across_A": 2.03, "interface_dipole_eV": -0.04}, "standard_errors": {"electron_barrier_eV": 0.2, "hole_barrier_eV": 0.2, "interface_dipole_eV": 0.2}, "definitions": {"electron_barrier_eV": "The substrate's conduction edge less the Fermi level.", "hole_barrier_eV": "The Fermi level less the substrate's valence edge.", "work_of_separation_J_per_m2": "The energy to part the interface into two relaxed slabs, with the film still strained.", "shortest_distance_across_A": "The shortest distance between an atom of the substrate and one of the film.", "interface_dipole_eV": "How far joining raises the film's levels against the substrate's, from where a common vacuum level puts them.", "standard_errors": "Rough allowances for tied endings, a field in a slab, charge in r²SCAN's bands or a semimetal's gap on the k-mesh. They aren't statistical, and leave out the method's own error."}, "search": ["the learned potential PET-MAD, with D3's dispersion, relaxed 32 placings of 2 pairs of endings, and has a work of separation of 2.31 J/m² for this one", "AgInO₂ ends, before relaxing and in one cell of its face, in O, AgIn at 0.6 Å, O at 1.2 Å, O at 2.7 Å", "PdCoO₂ ends, before relaxing and in one cell of its face, in Pd, O at 2.0 Å, Co at 3.0 Å"], "other_endings": ["in the same DFT with PdCoO₂ ending in O, Co at 1.0 Å, O at 1.9 Å, which ranks 1.27 J/m² behind: electron barrier 0.80 eV, hole barrier 0.82 eV, dipole +2.46 eV and work of separation 1.18 J/m², with a bare work function of 7.93 eV for PdCoO₂ and O–Ag nearest across (its joined cell's furthest atom, of O, moved 0.87 Å)"], "bonding": "shortest distance across 2.03 Å (Pd–O, the film's atom first); contacts within 1.17 times their covalent radii and 0.7 Å of both atoms' shortest: Pd–O 4.6 per nm² at 2.03–2.06 Å, Pd–In 4.6 per nm² at 2.54–2.71 Å, Pd–Ag 9.3 per nm² at 2.72–3.26 Å", "structure": {"cell_A": [[3.275, 6.582, 0.0], [-6.551, 6.582, 0.0], [0.0, 0.0, 48.0]], "symbols": "O Ag In O O Ag In O O Ag In O O Ag In O O Ag In O O Ag In O O Ag In O O Ag In O O Ag In O O Ag In O O Ag In O O Ag In O O Ag In O O Ag In O O Ag In O O Ag In O O Ag In O O Ag In O O Ag In O O Ag In O O Ag In O O Ag In O O Ag In O O Ag In O O Ag In O O Ag In O O Ag In O O Co O Pd O Co O Pd O Co O Pd O Co O Pd O Co O Pd O Co O Pd O Co O Pd O Co O Pd O Co O Pd O Co O Pd O Co O Pd O Co O Pd O Co O Pd O Co O Pd O Co O Pd O Co O Pd O Co O Pd O Co O Pd O Co O Pd O Co O Pd", "substrate_atoms": 108, "positions_from_the_learned_potential_A": [[-3.28, 8.63, 6.62], [-3.27, 6.66, 7.32], [-1.64, 9.75, 7.26], [-3.28, 11.18, 7.73], [-1.64, 9.46, 9.39], [-1.64, 7.47, 9.98], [-3.28, 10.78, 9.9], [-4.91, 5.47, 10.51], [-3.28, 10.26, 12.03], [-3.28, 8.27, 12.62], [-4.91, 4.98, 12.62], [-3.28, 12.87, 13.22], [-1.64, 11.08, 14.74], [-1.64, 9.09, 15.34], [-3.28, 12.38, 15.34], [-1.64, 7.1, 15.94], [-3.28, 11.89, 17.46], [-3.28, 9.9, 18.06], [-1.64, 6.61, 18.06], [-3.28, 7.92, 18.65], [-4.91, 6.12, 20.18], [-1.64, 10.72, 20.77], [-3.28, 7.43, 20.77], [-1.64, 8.73, 21.37], [-3.28, 6.94, 22.89], [-3.28, 11.53, 23.49], [-1.64, 8.24, 23.49], [-3.28, 9.55, 24.09], [-1.64, 7.75, 25.61], [-4.89, 5.76, 26.25], [-3.27, 9.08, 26.19], [-1.62, 10.35, 26.89], [-3.24, 8.52, 28.28], [-3.16, 6.58, 28.86], [-1.6, 9.8, 28.98], [-3.41, 10.98, 29.51], [-0.0, 2.05, 6.62], [0.0, 0.08, 7.32], [-4.91, 9.75, 7.26], [-0.0, 4.59, 7.73], [-4.91, 9.46, 9.39], [-4.91, 7.47, 9.98], [0.0, 4.2, 9.9], [1.64, 5.47, 10.51], [0.0, 3.68, 12.03], [0.0, 1.69, 12.62], [1.64, 4.98, 12.62], [0.0, 6.29, 13.22], [1.64, 4.49, 14.74], [-4.91, 9.09, 15.34], [0.0, 5.8, 15.34], [-4.91, 7.1, 15.94], [0.0, 5.31, 17.46], [0.0, 3.32, 18.06], [-4.91, 6.61, 18.06], [0.0, 1.33, 18.65], [1.64, 6.12, 20.18], [1.64, 4.14, 20.77], [0.0, 0.85, 20.77], [-4.91, 8.73, 21.37], [0.0, 0.36, 22.89], [0.0, 4.95, 23.49], [-4.91, 8.24, 23.49], [0.0, 2.96, 24.09], [-4.9, 7.74, 25.6], [1.62, 5.73, 26.25], [-0.01, 2.45, 26.17], [1.62, 3.72, 26.86], [-0.03, 1.8, 28.23], [-3.33, 13.0, 28.95], [-4.97, 9.61, 28.95], [0.03, 4.48, 29.43], [-0.0, 8.63, 6.62], [0.0, 6.66, 7.32], [-1.64, 3.17, 7.26], [-3.28, 4.59, 7.73], [-1.64, 2.88, 9.39], [1.64, 7.47, 9.98], [-3.28, 4.2, 9.9], [-1.64, 5.47, 10.51], [-3.28, 3.68, 12.03], [0.0, 8.27, 12.62], [-1.64, 4.98, 12.62], [-3.28, 6.29, 13.22], [-1.64, 4.49, 14.74], [-1.64, 2.51, 15.34], [-3.28, 5.8, 15.34], [1.64, 7.1, 15.94], [-3.28, 5.31, 17.46], [-3.28, 3.32, 18.06], [1.64, 6.61, 18.06], [0.0, 7.92, 18.65], [-1.64, 6.12, 20.18], [-1.64, 4.14, 20.77], [0.0, 7.43, 20.77], [-1.64, 2.15, 21.37], [0.0, 6.94, 22.89], [-3.28, 4.95, 23.49], [-1.64, 1.66, 23.49], [0.0, 9.55, 24.09], [1.62, 7.72, 25.59], [-1.63, 5.74, 26.24], [-0.0, 9.05, 26.19], [-1.63, 3.73, 26.85], [-0.01, 8.48, 28.28], [0.1, 6.49, 28.85], [-1.62, 3.12, 28.95], [-3.11, 4.63, 29.45], [-1.5, 4.0, 41.38], [0.02, 4.45, 40.47], [1.54, 4.9, 39.44], [1.54, 4.9, 37.48], [1.54, 4.89, 35.48], [-1.53, 4.03, 34.49], [-0.01, 4.48, 33.47], [0.01, 4.49, 31.46], [-2.15, 6.63, 41.38], [-0.63, 7.08, 40.47], [0.89, 7.54, 39.44], [0.89, 7.53, 37.48], [0.9, 7.51, 35.5], [-2.18, 6.67, 34.48], [-0.66, 7.13, 33.51], [-0.65, 7.07, 31.41], [-0.18, 8.6, 41.38], [-1.94, 2.47, 40.47], [-0.42, 2.93, 39.44], [-0.42, 2.92, 37.48], [-0.42, 2.93, 35.49], [-0.21, 8.63, 34.53], [-1.98, 2.5, 33.56], [-1.92, 2.47, 31.43], [-4.77, 7.29, 41.38], [-3.25, 7.74, 40.47], [-1.73, 8.19, 39.44], [-1.73, 8.19, 37.48], [-1.74, 8.17, 35.5], [-4.8, 7.33, 34.49], [-3.28, 7.79, 33.5], [-3.24, 7.74, 31.4], [-2.81, 9.26, 41.38], [-1.29, 9.71, 40.47], [-3.04, 3.59, 39.44], [-3.04, 3.58, 37.48], [-3.03, 3.58, 35.5], [-2.84, 9.3, 34.51], [-1.31, 9.74, 33.58], [-1.31, 9.65, 31.51], [-4.12, 4.65, 41.38], [-2.6, 5.1, 40.47], [-1.08, 5.56, 39.44], [-1.08, 5.55, 37.48], [-1.07, 5.56, 35.48], [-4.14, 4.69, 34.5], [-2.62, 5.14, 33.47], [-2.72, 5.01, 31.44], [1.13, 3.34, 41.38], [-3.91, 10.37, 40.47], [-2.39, 10.83, 39.44], [-2.39, 10.82, 37.48], [-2.38, 10.82, 35.49], [1.09, 3.37, 34.48], [-3.94, 10.4, 33.49], [-3.81, 10.53, 31.49], [-3.46, 11.89, 41.38], [-5.22, 5.76, 40.47], [-3.7, 6.22, 39.44], [-3.7, 6.21, 37.48], [-3.68, 6.22, 35.49], [-3.49, 11.93, 34.49], [-5.24, 5.81, 33.52], [-5.22, 5.87, 31.45], [0.47, 5.97, 41.38], [1.99, 6.42, 40.47], [-6.32, 6.88, 39.44], [-6.32, 6.87, 37.48], [-6.3, 6.86, 35.49], [0.44, 6.0, 34.48], [1.96, 6.47, 33.51], [1.99, 6.52, 31.42], [-0.84, 1.36, 41.38], [0.68, 1.81, 40.47], [-4.35, 8.85, 39.44], [-4.35, 8.84, 37.48], [-4.36, 8.85, 35.49], [-0.86, 1.4, 34.51], [0.64, 1.85, 33.52], [0.74, 1.92, 31.31]], "relaxed_positions_A": [[-3.28, 8.63, 6.62], [-3.27, 6.66, 7.32], [-1.64, 9.75, 7.26], [-3.28, 11.18, 7.73], [-1.64, 9.46, 9.39], [-1.64, 7.47, 9.98], [-3.28, 10.78, 9.9], [-4.91, 5.47, 10.51], [-3.28, 10.26, 12.03], [-3.28, 8.27, 12.62], [-4.91, 4.98, 12.62], [-3.28, 12.87, 13.22], [-1.64, 11.08, 14.74], [-1.64, 9.09, 15.34], [-3.28, 12.38, 15.34], [-1.64, 7.1, 15.94], [-3.28, 11.89, 17.46], [-3.28, 9.9, 18.06], [-1.64, 6.61, 18.06], [-3.28, 7.92, 18.65], [-4.91, 6.12, 20.18], [-1.64, 10.72, 20.77], [-3.28, 7.43, 20.77], [-1.64, 8.73, 21.37], [-3.28, 6.94, 22.89], [-3.28, 11.53, 23.49], [-1.64, 8.24, 23.49], [-3.28, 9.55, 24.09], [-1.65, 7.75, 25.6], [-4.89, 5.77, 26.24], [-3.28, 9.09, 26.2], [-1.63, 10.38, 26.87], [-3.25, 8.55, 28.28], [-3.17, 6.61, 28.85], [-1.6, 9.84, 28.98], [-3.4, 11.04, 29.53], [-0.0, 2.05, 6.62], [0.0, 0.08, 7.32], [-4.91, 9.75, 7.26], [0.0, 4.59, 7.73], [-4.91, 9.46, 9.39], [-4.91, 7.47, 9.98], [0.0, 4.2, 9.9], [1.64, 5.47, 10.51], [0.0, 3.68, 12.03], [0.0, 1.69, 12.62], [1.64, 4.98, 12.62], [0.0, 6.29, 13.22], [1.64, 4.49, 14.74], [-4.91, 9.09, 15.34], [0.0, 5.8, 15.34], [-4.91, 7.1, 15.94], [0.0, 5.31, 17.46], [0.0, 3.32, 18.06], [-4.91, 6.61, 18.06], [0.0, 1.33, 18.65], [1.64, 6.12, 20.18], [1.64, 4.14, 20.77], [0.0, 0.85, 20.77], [-4.91, 8.73, 21.37], [0.0, 0.36, 22.89], [0.0, 4.95, 23.49], [-4.91, 8.24, 23.49], [0.0, 2.96, 24.09], [-4.9, 7.75, 25.6], [1.62, 5.74, 26.24], [-0.01, 2.46, 26.18], [1.62, 3.75, 26.87], [-0.04, 1.83, 28.22], [-3.36, 13.04, 28.95], [-4.98, 9.64, 28.99], [0.02, 4.53, 29.44], [-0.0, 8.63, 6.62], [0.0, 6.66, 7.32], [-1.64, 3.17, 7.26], [-3.28, 4.59, 7.73], [-1.64, 2.88, 9.39], [1.64, 7.47, 9.98], [-3.28, 4.2, 9.9], [-1.64, 5.47, 10.51], [-3.28, 3.68, 12.03], [0.0, 8.27, 12.62], [-1.64, 4.98, 12.62], [-3.28, 6.29, 13.22], [-1.64, 4.49, 14.74], [-1.64, 2.51, 15.34], [-3.28, 5.8, 15.34], [1.64, 7.1, 15.94], [-3.28, 5.31, 17.46], [-3.28, 3.32, 18.06], [1.64, 6.61, 18.06], [0.0, 7.92, 18.65], [-1.64, 6.12, 20.18], [-1.64, 4.14, 20.77], [0.0, 7.43, 20.77], [-1.64, 2.15, 21.37], [0.0, 6.94, 22.89], [-3.28, 4.95, 23.49], [-1.64, 1.66, 23.49], [0.0, 9.55, 24.09], [1.63, 7.72, 25.59], [-1.64, 5.75, 26.23], [-0.0, 9.06, 26.19], [-1.64, 3.75, 26.84], [-0.02, 8.49, 28.25], [0.05, 6.52, 28.86], [-1.63, 3.15, 28.96], [-3.12, 4.68, 29.46], [-1.49, 3.98, 41.4], [0.03, 4.43, 40.5], [1.55, 4.89, 39.47], [1.55, 4.88, 37.51], [1.55, 4.88, 35.49], [-1.52, 4.01, 34.51], [-0.01, 4.46, 33.48], [0.0, 4.48, 31.47], [-2.15, 6.62, 41.4], [-0.63, 7.07, 40.5], [0.89, 7.52, 39.47], [0.89, 7.52, 37.51], [0.9, 7.49, 35.52], [-2.17, 6.65, 34.48], [-0.65, 7.12, 33.5], [-0.61, 7.06, 31.43], [-0.18, 8.59, 41.4], [-1.94, 2.46, 40.5], [-0.42, 2.92, 39.47], [-0.42, 2.91, 37.51], [-0.41, 2.91, 35.51], [-0.2, 8.62, 34.54], [-1.97, 2.48, 33.57], [-1.89, 2.47, 31.43], [-4.77, 7.28, 41.4], [-3.25, 7.73, 40.5], [-1.73, 8.18, 39.47], [-1.73, 8.17, 37.51], [-1.74, 8.16, 35.51], [-4.79, 7.31, 34.5], [-3.27, 7.77, 33.49], [-3.21, 7.72, 31.41], [-2.8, 9.25, 41.4], [-1.28, 9.7, 40.5], [-3.04, 3.57, 39.47], [-3.04, 3.57, 37.51], [-3.03, 3.57, 35.52], [-2.83, 9.28, 34.51], [-1.3, 9.73, 33.58], [-1.31, 9.64, 31.49], [-4.11, 4.64, 41.4], [-2.59, 5.09, 40.5], [-1.07, 5.55, 39.47], [-1.07, 5.54, 37.51], [-1.07, 5.55, 35.49], [-4.13, 4.68, 34.52], [-2.62, 5.12, 33.48], [-2.73, 4.98, 31.45], [1.13, 3.33, 41.4], [-3.9, 10.36, 40.5], [-2.38, 10.81, 39.47], [-2.38, 10.81, 37.51], [-2.38, 10.81, 35.51], [1.1, 3.35, 34.49], [-3.93, 10.38, 33.49], [-3.79, 10.54, 31.49], [-3.46, 11.88, 41.4], [-5.21, 5.75, 40.5], [-3.7, 6.21, 39.47], [-3.69, 6.2, 37.51], [-3.68, 6.2, 35.5], [-3.48, 11.91, 34.49], [-5.23, 5.79, 33.51], [-5.22, 5.85, 31.45], [0.47, 5.96, 41.4], [1.99, 6.41, 40.5], [-6.32, 6.86, 39.47], [-6.31, 6.86, 37.51], [-6.3, 6.84, 35.5], [0.45, 5.99, 34.49], [1.97, 6.46, 33.51], [2.0, 6.52, 31.44], [-0.84, 1.35, 41.4], [0.68, 1.8, 40.5], [-4.35, 8.84, 39.47], [-4.35, 8.83, 37.51], [-4.36, 8.83, 35.5], [-0.86, 1.38, 34.52], [0.64, 1.83, 33.52], [0.8, 1.93, 31.32]], "largest_force_eV_per_A": 0.03}, "notes_on_the_results": {"warnings": ["The Fermi level has reached r²SCAN's own conduction band, whose carriers hold it back, so the barriers are less sure. The edges are read just behind the relaxed atoms."]}, "run_times": ["structure search with the learned potential PET-MAD and D3 (188 atoms): 219 s on 16 vCPUs (AMD EPYC).", "r²SCAN+rVV10 potentials and edges of a bulk crystal in our DFT code (4 atoms): 7 s on 16 vCPUs (Intel Xeon).", "HSE06 band edges of a bulk crystal in our DFT code (4 atoms): 6 s on 16 vCPUs (AMD EPYC).", "r²SCAN+rVV10 relaxation of a slab in our DFT code, 5 runs (80 to 188 atoms): 64 to 573 s each on 16 vCPUs (Intel Xeon).", "r²SCAN+rVV10 single point of a slab in our DFT code, 2 runs (188 atoms): 658 to 685 s each on 60 vCPUs (Intel Xeon).", "r²SCAN+rVV10 single point of a slab in our DFT code, 3 runs (80 to 108 atoms): 110 to 491 s each on 16 vCPUs (AMD EPYC, Intel Xeon)."]}